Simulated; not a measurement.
{"formula": "YSiBO5", "space_group": "P3_121", "property": "Bader charges", "method": {"name": "r²SCAN, with Bader's analysis of the density", "program": "our DFT code", "known_error": "In our tests on over 100 crystals, our DFT code's and VASP's mean charges of an element differed by 0.01 e in the median, and by about 0.3 e at most, in perchlorates, where our DFT code's match a calculation with all the electrons."}, "notes": ["Sites are numbered by element in the order of the structure's list, and are given only where an element's atoms differ by 0.05 e or more.", "A Bader charge is not an oxidation state: in a salt it's usually smaller, and in an alloy it also counts how the atoms share the space.", "Our own script averages the atoms' charges, and gives any maximum of the density on a bond between two like atoms of a non-metal or metalloid to those atoms.", "The remaining notes are on the crystal's structure and ground state.", "The gap in r²SCAN is typically 20 to 30% too narrow, by our tests."], "caution": "The crystal's structure or ground state is in some doubt; see the notes after the results.", "values": {"mean_charges_e": {"Y": 2.35, "Si": 3.32, "B": 2.45, "O": -1.62}, "charges_of_unlike_sites_e": {"O1": -1.64, "O2": -1.59, "O3": -1.65}, "mean_basin_volumes_Å3": {"Y": 12.6, "Si": 2.8, "B": 1.1, "O": 13.4}}, "structure": {"cell": {"a": 6.58, "c": 6.678}, "sites": [["Y", "3a", 0.4132, 0, "1/3"], ["Si", "3b", 0.4313, 0, "5/6"], ["B", "3a", 0.8901, 0, "1/3"], ["O", "3b", 0.9547, 0, "5/6"], ["O", "6c", 0.1377, 0.619, 0.3402], ["O", "6c", 0.1616, 0.3567, 0.0312]], "relaxed_in": "r²SCAN", "starting_structure": "a guess, made by putting other elements into another crystal's structure, and relaxing or resizing it with learned potentials"}, "ground_state": {"method": "r²SCAN", "program": "our DFT code", "energy_above_hull_meV_per_atom": 35, "magnetic_order": "none"}, "notes_on_the_results": {"notes": ["The remaining notes are on the crystal's structure and ground state.", "Another structure of this formula, one built by analogy with a form of NdSiBO₅, in space group P3_1, lies 17 meV per atom below the crystal."]}, "run_times": {"this_property": ["Our DFT code, r²SCAN single point with Bader charges (24 atoms, 180 k-points): 50 s on 4 vCPUs (AMD EPYC)."]}}